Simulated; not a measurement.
{"material": "Pm-3n Nb₃Te(100) on I4/mmm Ca₄Sb₂O(001)", "family": "metals on semiconductors and insulators", "design": {"substrate": "Ca4Sb2O", "film": "Nb3Te", "fit": 1}, "method": "One abrupt interface between two stoichiometric slabs in vacuum, at 0 K, with the film strained to the substrate. Indices are on the axes of each space group's standard setting. Each crystal was relaxed beforehand in r²SCAN+rVV10 in VASP. The learned potential PET-MAD ranked its faces and endings, and with D3 chose the arrangement, and but for magnetic metals and some other magnets set the film's thinning and inner displacements and each slab's far face, which DFT holds as they are. r²SCAN+rVV10 in our DFT code (PAW, 480 eV, dipole correction) relaxed up to 6 Å on each side of the interface, and the same atoms of each slab alone, for up to three pairs of endings. The values are those of the pair with the highest work of separation less the cost of its two cuts, which is the potential's less what the bare slabs gain in DFT. Band edges are those of the unstrained bulk crystals in HSE06, plus any spin–orbit shift from r²SCAN in VASP, lined up by the atoms' potentials in each slab's middle, and followed to the interface along any field there.", "check_against_measurements": {"summary": "The barriers were compared with published measurements on 249 pairs, whatever face was measured and with a pair's two barriers related by its measured gap, and were 0.45 eV off for electrons and 0.53 for holes (root mean square), with the largest misses on wide gaps. Their differences between two substrates under one metal beat predicting none, though for electrons only narrowly without the gaps of over 5 eV, but those between two metals on one substrate didn't: they were 0.44 eV off against 0.38, though 70% of those measured at 0.2 eV or more had the right sign. The works were compared with those of 62 pairs, mostly from liquid drops on ceramics or glass and then raised by 28% (the median by which the solid metals' calculated surface energies exceed their liquids' measured surface tensions), and were 0.76 J/m² too high on average, most of all on nitrides, SiC and diamond, and their differences were worse than predicting none (1.04 against 0.54 J/m²). The dipole is unchecked. Where two metals' barriers were calculated to differ by 0.65 eV or more, the measured difference was typically a third of that, so a ranking of metals is the calculation's, and may not hold in real contacts. The 25 electron barriers that were calculated at 0.6 eV or less, with 1.5 eV or more for holes, were 0.5 eV too low on average. About a fifth of the library was added after this comparison: most of its magnets, ordered alloys and semimetals, every crystal of over 24 atoms, and those with Pr, Nd or a noble gas. Eleven electron barriers with those metals, seven of them Cr's, were then 0.77 eV off, or 0.43 without Cr on BN, which was 2.2 eV too low. Three more were stopped unfinished.", "properties": {"electron barrier": {"bar": "missed, with an error in a change of substrate of 0.63 eV, against a bar of 0.40 and 1.31 for predicting no change", "least_change_taken_as_resolved": "0.65 eV"}, "hole barrier": {"bar": "missed, with an error in a change of substrate of 0.80 eV, against a bar of 0.40 and 1.71 for predicting no change", "least_change_taken_as_resolved": "0.8 eV"}}, "failed": {"a barrier's change between two metals on one substrate": "an error of 0.44 eV, against a bar of 0.40 and 0.38 for predicting no change", "work of separation": "an error in a change of 1.04 J/m², against a bar of 0.45 and 0.54 for predicting no change"}}, "known_limit": "Against measurements of liquid metals on crystals with a gap, this method's works of separation did worse than predicting no change. They are those of ideal, clean faces, and can be many times the measured ones, above all on diamond, SiC and nitrides. Our DFT code often warns that a k-mesh, which is shifted off Γ, lacks the crystal's symmetry. For 107 bulk crystals with that warning, the HSE06 gaps were within 0.1 eV of VASP's. Its effect on the slabs is untested.", "warnings": ["Nothing tests how far the two crystals would react in time, or whether this interface could be grown. Other faces, endings or oxygen contents can give very different values."], "caution": "Some of these results are doubtful; see the notes after them.", "substrate": {"formula": "Ca4Sb2O", "space_group": "I4/mmm", "lattice_lengths_A": [4.679, 4.679, 16.253], "face": "(001)", "cells_in_the_ending": 1, "outer_planes_before_relaxing": "Ca, Sb at 0.4 Å, Ca₂O at 2.7 Å", "on_the_relaxed_bare_face": "each element's outermost atom lies at a depth of 0.0 Å for Ca, 0.2 Å for Sb and 2.5 Å for O", "hse06_gap_eV": 1.36, "r2scan_rvv10_gap_without_spin_orbit_coupling_eV": 1.24, "spin_orbit_coupling_included": true, "bare_ionisation_energy_eV": 4.02, "bare_electron_affinity_eV": 2.66}, "film": {"formula": "Nb3Te", "space_group": "Pm-3n", "lattice_lengths_A": [5.254, 5.254, 5.254], "face": "(100)", "cells_in_the_ending": 1, "outer_planes_before_relaxing": "Nb, Nb₂Te at 1.3 Å, Nb at 2.6 Å", "on_the_relaxed_bare_face": "each element's outermost atom lies at a depth of 0.0 Å for Nb and 1.1 Å for Te", "note": "The lattice lengths are the unstrained crystal's, and the bare levels the strained film's.", "bare_work_function_eV": 3.8}, "fit": "4 cells of Nb₃Te(100) on 5 of Ca₄Sb₂O(001), with [001] along [2-10], in 109.5 Å² and 185 atoms; the film is strained by −0.4% and −0.4% in the plane and +0.4% along its normal", "values": {"electron_barrier_eV": 0.45, "hole_barrier_eV": 0.92, "work_of_separation_J_per_m2": 1.37, "shortest_distance_across_A": 2.78, "interface_dipole_eV": 0.69}, "standard_errors": {}, "definitions": {"electron_barrier_eV": "The substrate's conduction edge less the Fermi level.", "hole_barrier_eV": "The Fermi level less the substrate's valence edge.", "work_of_separation_J_per_m2": "The energy to part the interface into two relaxed slabs, with the film still strained.", "shortest_distance_across_A": "The shortest distance between an atom of the substrate and one of the film.", "interface_dipole_eV": "How far joining raises the film's levels against the substrate's, from where a common vacuum level puts them."}, "search": ["the learned potential PET-MAD, with D3's dispersion, relaxed 32 placings of 2 pairs of endings, and has a work of separation of 1.46 J/m² for this one", "Ca₄Sb₂O ends, before relaxing and in one cell of its face, in Ca, Sb at 0.4 Å, Ca₂O at 2.7 Å", "Nb₃Te ends, before relaxing and in one cell of its face, in Nb, Nb₂Te at 1.3 Å, Nb at 2.6 Å"], "other_endings": ["in the same DFT with Nb₃Te ending in Nb₂Te, Nb at 1.3 Å, Nb₂Te at 2.6 Å, which ranks 0.34 J/m² behind: electron barrier 0.43 eV, hole barrier 0.93 eV, dipole +0.79 eV and work of separation 1.02 J/m², with a bare work function of 3.88 eV for Nb₃Te and Te–Ca nearest across (its joined cell's furthest atom, of Nb, moved 0.30 Å)"], "bonding": "shortest distance across 2.78 Å (Nb–Sb, the film's atom first); contacts within 1.17 times their covalent radii and 0.7 Å of both atoms' shortest: Nb–Sb 7.3 per nm² at 2.78–3.19 Å, Nb–Ca 11.9 per nm² at 3.05–3.97 Å, Te–Ca 2.7 per nm² at 3.18–3.54 Å", "structure": {"cell_A": [[4.679, 9.358, 0.0], [-9.358, 4.679, 0.0], [0.0, 0.0, 50.4]], "symbols": "Ca Sb Ca Ca O Sb Ca Ca Sb Ca Ca O Sb Ca Ca Sb Ca Ca O Sb Ca Ca Sb Ca Ca O Sb Ca Ca Sb Ca Ca O Sb Ca Ca Sb Ca Ca O Sb Ca Ca Sb Ca Ca O Sb Ca Ca Sb Ca Ca O Sb Ca Ca Sb Ca Ca O Sb Ca Ca Sb Ca Ca O Sb Ca Ca Sb Ca Ca O Sb Ca Ca Sb Ca Ca O Sb Ca Ca Sb Ca Ca O Sb Ca Ca Sb Ca Ca O Sb Ca Ca Sb Ca Ca O Sb Ca Nb Nb Te Nb Nb Nb Te Nb Nb Nb Te Nb Nb Nb Te Nb Nb Nb Te Nb Nb Nb Te Nb Nb Nb Te Nb Nb Nb Te Nb Nb Nb Te Nb Nb Nb Te Nb Nb Nb Te Nb Nb Nb Te Nb Nb Nb Te Nb Nb Nb Te Nb Nb Nb Te Nb Nb Nb Te Nb Nb Nb Te Nb Nb Nb Te Nb Nb Nb Te Nb Nb Nb Te Nb", "substrate_atoms": 105, "positions_from_the_learned_potential_A": [[-4.68, 4.68, 7.54], [-2.34, 7.02, 7.78], [-2.34, 9.35, 10.07], [0.0, 7.02, 10.07], [-0.0, 9.36, 10.01], [-2.34, 7.02, 12.34], [-0.0, 9.36, 12.76], [-2.34, 7.02, 15.51], [-0.0, 9.36, 15.93], [-0.0, 7.02, 18.2], [-2.34, 9.36, 18.2], [-2.34, 7.02, 18.2], [-0.0, 9.36, 20.46], [-2.34, 7.02, 20.88], [-4.68, 4.68, 23.64], [-2.34, 7.02, 24.06], [-2.39, 4.64, 26.3], [-4.67, 7.01, 26.19], [-4.7, 4.67, 26.21], [-2.4, 6.97, 28.39], [-0.05, 8.94, 28.91], [-4.68, 9.36, 7.54], [-2.34, 11.7, 7.78], [-7.02, 4.68, 10.07], [0.0, 11.7, 10.07], [-4.68, 4.68, 10.01], [-2.34, 11.7, 12.34], [-4.68, 4.68, 12.76], [-2.34, 11.7, 15.51], [-4.68, 4.68, 15.93], [-0.0, 11.7, 18.2], [-7.02, 4.68, 18.2], [-2.34, 11.7, 18.2], [-4.68, 4.68, 20.46], [-2.34, 11.7, 20.88], [-4.68, 9.36, 23.64], [-2.34, 11.7, 24.06], [-2.35, 9.38, 26.27], [-4.64, 11.71, 26.43], [-4.65, 9.36, 26.22], [-2.36, 11.71, 28.67], [-4.82, 4.83, 29.07], [-4.68, 14.04, 7.54], [-7.02, 7.02, 7.78], [-7.02, 9.35, 10.07], [-4.68, 7.02, 10.07], [-4.68, 9.36, 10.01], [-7.02, 7.02, 12.34], [-4.68, 9.36, 12.76], [-7.02, 7.02, 15.51], [-4.68, 9.36, 15.93], [-4.68, 7.02, 18.2], [2.34, 4.68, 18.2], [-7.02, 7.02, 18.2], [-4.68, 9.36, 20.46], [-7.02, 7.02, 20.88], [-9.36, 4.68, 23.64], [-7.02, 7.02, 24.06], [-7.01, 4.66, 26.25], [-0.01, 2.37, 26.22], [-0.01, 0.05, 26.41], [-6.96, 7.08, 28.31], [-4.6, 9.22, 29.03], [0.0, 4.68, 7.54], [2.34, 7.02, 7.78], [2.34, 9.35, 10.07], [-4.68, 11.7, 10.07], [-4.68, 14.04, 10.01], [2.34, 7.02, 12.34], [4.68, 9.36, 12.76], [2.34, 7.02, 15.51], [4.68, 9.36, 15.93], [-4.68, 11.7, 18.2], [2.34, 9.36, 18.2], [2.34, 7.02, 18.2], [4.68, 9.36, 20.46], [2.34, 7.02, 20.88], [0.0, 4.68, 23.64], [2.34, 7.02, 24.06], [-6.96, 9.4, 26.26], [0.0, 6.98, 26.23], [0.0, 4.68, 26.37], [2.44, 6.92, 28.77], [0.08, 0.4, 28.92], [0.0, 9.36, 7.54], [-2.34, 2.34, 7.78], [-2.34, 4.68, 10.07], [0.0, 2.34, 10.07], [-0.0, 4.68, 10.01], [-2.34, 2.34, 12.34], [-0.0, 4.68, 12.76], [-2.34, 2.34, 15.51], [-0.0, 4.68, 15.93], [-0.0, 2.34, 18.2], [-2.34, 4.68, 18.2], [-2.34, 2.34, 18.2], [-0.0, 4.68, 20.46], [-2.34, 2.34, 20.88], [0.0, 9.36, 23.64], [-2.34, 2.34, 24.06], [2.34, 9.36, 26.37], [-0.03, 11.69, 26.44], [0.01, 9.3, 26.45], [-2.43, 2.46, 28.81], [0.05, 4.67, 28.85], [-2.37, 2.8, 42.48], [0.08, 1.58, 42.47], [0.02, 4.53, 42.86], [-2.32, 5.7, 41.47], [-0.56, 3.37, 40.08], [0.61, 5.7, 40.09], [-3.48, 3.37, 39.96], [-2.32, 5.71, 38.77], [-2.32, 2.78, 37.42], [0.02, 1.61, 37.42], [0.02, 4.54, 37.42], [-2.31, 5.72, 36.13], [-0.55, 3.36, 34.77], [0.59, 5.71, 34.76], [-3.45, 3.37, 34.81], [-2.29, 5.74, 33.52], [-2.34, 2.86, 32.03], [0.05, 1.61, 32.28], [0.03, 4.53, 32.05], [-2.19, 5.95, 31.02], [-0.03, 7.48, 42.48], [2.42, 6.26, 42.47], [2.36, 9.21, 42.86], [0.02, 10.38, 41.47], [1.78, 8.05, 40.08], [-1.73, 1.02, 40.09], [-1.14, 8.04, 39.96], [0.02, 10.38, 38.77], [0.02, 7.46, 37.42], [2.36, 6.29, 37.42], [2.36, 9.22, 37.42], [0.04, 10.4, 36.08], [1.79, 8.05, 34.75], [-1.75, 1.02, 34.75], [-1.13, 8.08, 34.84], [0.04, 10.41, 33.36], [-0.01, 7.43, 32.29], [2.38, 6.23, 32.02], [2.38, 9.21, 32.05], [-0.02, 11.3, 30.76], [-7.05, 5.14, 42.48], [-4.6, 3.92, 42.47], [-4.66, 6.87, 42.86], [-6.99, 8.04, 41.47], [-5.24, 5.71, 40.08], [-4.07, 8.04, 40.09], [-8.16, 5.71, 39.96], [-7.0, 8.05, 38.77], [-6.99, 5.12, 37.42], [-4.65, 3.95, 37.42], [-4.66, 6.88, 37.42], [-7.0, 8.04, 36.13], [-5.25, 5.73, 34.81], [-4.06, 8.03, 34.8], [-8.18, 5.68, 34.84], [-7.01, 8.02, 33.52], [-7.04, 5.15, 32.25], [-4.63, 4.03, 32.33], [-4.66, 6.9, 32.03], [-7.14, 7.76, 31.01], [-4.71, 9.82, 42.48], [-2.26, 8.6, 42.47], [-2.32, 11.55, 42.86], [-4.66, 12.72, 41.47], [-2.9, 10.39, 40.08], [-6.41, 3.36, 40.09], [-5.82, 10.38, 39.96], [-4.66, 12.72, 38.77], [-4.65, 9.8, 37.42], [-2.31, 8.63, 37.42], [-2.32, 11.55, 37.42], [-4.67, 12.71, 36.1], [-2.91, 10.39, 34.83], [-6.4, 3.36, 34.83], [-5.86, 10.38, 34.81], [-4.68, 12.7, 33.43], [-4.68, 9.78, 32.3], [-2.27, 8.61, 32.23], [-2.34, 11.56, 32.28], [-4.7, 12.08, 30.82]], "relaxed_positions_A": [[-4.68, 4.68, 7.54], [-2.34, 7.02, 7.78], [-2.34, 9.35, 10.07], [0.0, 7.02, 10.07], [-0.0, 9.36, 10.01], [-2.34, 7.02, 12.34], [0.0, 9.36, 12.76], [-2.34, 7.02, 15.51], [0.0, 9.36, 15.93], [0.0, 7.02, 18.2], [-2.34, 9.36, 18.2], [-2.34, 7.02, 18.2], [0.0, 9.36, 20.46], [-2.34, 7.02, 20.88], [-4.68, 4.68, 23.64], [-2.34, 7.02, 24.06], [-2.38, 4.65, 26.3], [-4.66, 7.03, 26.18], [-4.69, 4.67, 26.19], [-2.33, 7.0, 28.4], [0.1, 8.7, 29.55], [-4.68, 9.36, 7.54], [-2.34, 11.7, 7.78], [-7.02, 4.68, 10.07], [0.0, 11.7, 10.07], [-4.68, 4.68, 10.01], [-2.34, 11.7, 12.34], [-4.68, 4.68, 12.76], [-2.34, 11.7, 15.51], [-4.68, 4.68, 15.93], [0.0, 11.7, 18.2], [-7.02, 4.68, 18.2], [-2.34, 11.7, 18.2], [-4.68, 4.68, 20.46], [-2.34, 11.7, 20.88], [-4.68, 9.36, 23.64], [-2.34, 11.7, 24.06], [-2.31, 9.39, 26.29], [-4.65, 11.71, 26.39], [-4.65, 9.37, 26.13], [-2.42, 11.78, 28.66], [-4.83, 4.93, 29.1], [-4.68, 14.04, 7.54], [-7.02, 7.02, 7.78], [-7.02, 9.35, 10.07], [-4.68, 7.02, 10.07], [-4.68, 9.36, 10.01], [-7.02, 7.02, 12.34], [-4.68, 9.36, 12.76], [-7.02, 7.02, 15.51], [-4.68, 9.36, 15.93], [-4.68, 7.02, 18.2], [2.34, 4.68, 18.2], [-7.02, 7.02, 18.2], [-4.68, 9.36, 20.46], [-7.02, 7.02, 20.88], [-9.36, 4.68, 23.64], [-7.02, 7.02, 24.06], [-7.02, 4.67, 26.25], [-0.02, 2.37, 26.21], [-0.03, 0.05, 26.37], [-6.99, 7.09, 28.32], [-4.57, 9.17, 29.12], [0.0, 4.68, 7.54], [2.34, 7.02, 7.78], [2.34, 9.35, 10.07], [-4.68, 11.7, 10.07], [-4.68, 14.04, 10.01], [2.34, 7.02, 12.34], [4.68, 9.36, 12.76], [2.34, 7.02, 15.51], [4.68, 9.36, 15.93], [-4.68, 11.7, 18.2], [2.34, 9.36, 18.2], [2.34, 7.02, 18.2], [4.68, 9.36, 20.46], [2.34, 7.02, 20.88], [0.0, 4.68, 23.64], [2.34, 7.02, 24.06], [-6.97, 9.4, 26.25], [0.0, 7.03, 26.24], [0.0, 4.69, 26.31], [2.52, 6.87, 28.76], [0.05, 0.4, 28.95], [0.0, 9.36, 7.54], [-2.34, 2.34, 7.78], [-2.34, 4.68, 10.07], [0.0, 2.34, 10.07], [-0.0, 4.68, 10.01], [-2.34, 2.34, 12.34], [0.0, 4.68, 12.76], [-2.34, 2.34, 15.51], [0.0, 4.68, 15.93], [0.0, 2.34, 18.2], [-2.34, 4.68, 18.2], [-2.34, 2.34, 18.2], [0.0, 4.68, 20.46], [-2.34, 2.34, 20.88], [0.0, 9.36, 23.64], [-2.34, 2.34, 24.06], [2.3, 9.36, 26.38], [-0.04, 11.68, 26.45], [0.02, 9.35, 26.08], [-2.49, 2.4, 28.84], [0.05, 4.67, 28.93], [-2.41, 2.73, 42.53], [0.04, 1.51, 42.53], [-0.01, 4.45, 42.91], [-2.35, 5.62, 41.53], [-0.59, 3.29, 40.14], [0.57, 5.62, 40.14], [-3.52, 3.29, 40.01], [-2.35, 5.63, 38.82], [-2.35, 2.7, 37.48], [-0.01, 1.53, 37.48], [-0.01, 4.46, 37.48], [-2.35, 5.63, 36.15], [-0.59, 3.28, 34.81], [0.55, 5.61, 34.82], [-3.49, 3.26, 34.85], [-2.34, 5.66, 33.57], [-2.34, 2.75, 31.98], [0.04, 1.52, 32.33], [-0.02, 4.43, 32.1], [-2.17, 6.04, 31.05], [-0.07, 7.41, 42.53], [2.38, 6.19, 42.53], [2.33, 9.13, 42.91], [-0.01, 10.3, 41.53], [1.75, 7.97, 40.14], [-1.77, 0.95, 40.14], [-1.18, 7.97, 40.01], [-0.01, 10.31, 38.82], [-0.01, 7.38, 37.48], [2.33, 6.21, 37.48], [2.33, 9.14, 37.48], [0.01, 10.33, 36.1], [1.77, 7.95, 34.79], [-1.78, 0.94, 34.76], [-1.17, 8.01, 34.92], [0.05, 10.34, 33.27], [-0.05, 7.32, 32.45], [2.3, 6.13, 31.85], [2.4, 9.07, 32.08], [-0.16, 11.53, 30.66], [-7.09, 5.07, 42.53], [-4.64, 3.85, 42.53], [-4.69, 6.79, 42.91], [-7.03, 7.96, 41.53], [-5.27, 5.63, 40.14], [-4.11, 7.96, 40.14], [-8.2, 5.63, 40.01], [-7.03, 7.97, 38.82], [-7.03, 5.04, 37.48], [-4.69, 3.87, 37.48], [-4.69, 6.8, 37.48], [-7.03, 7.96, 36.16], [-5.29, 5.66, 34.84], [-4.11, 7.96, 34.84], [-8.21, 5.6, 34.89], [-7.05, 7.93, 33.57], [-7.05, 5.04, 32.3], [-4.61, 3.99, 32.38], [-4.7, 6.86, 32.06], [-7.17, 7.66, 31.03], [-4.75, 9.74, 42.53], [-2.3, 8.52, 42.53], [-2.35, 11.47, 42.91], [-4.69, 12.64, 41.53], [-2.93, 10.31, 40.14], [-6.45, 3.29, 40.14], [-5.86, 10.31, 40.01], [-4.69, 12.65, 38.82], [-4.69, 9.72, 37.48], [-2.35, 8.55, 37.48], [-2.35, 11.48, 37.48], [-4.71, 12.63, 36.15], [-2.94, 10.31, 34.88], [-6.43, 3.29, 34.87], [-5.91, 10.3, 34.86], [-4.72, 12.6, 33.5], [-4.76, 9.76, 32.36], [-2.35, 8.54, 32.35], [-2.37, 11.47, 32.32], [-4.71, 12.05, 30.86]], "largest_force_eV_per_A": 0.055}, "notes_on_the_results": {"warnings": ["The joined cell has rearranged, moving an atom of Nb in Nb₃Te by 1.2 Å, and another search could end elsewhere.", "The crystals have begun to react or mix, and the values include that. These atoms have lost at least half of their shortest bonds to their own crystal, and are bonded to the other: 1 Ca of Ca₄Sb₂O (from O to Nb)."]}, "run_times": ["structure search with the learned potential PET-MAD and D3 (185 atoms): 214 s on 16 vCPUs (Intel Xeon).", "r²SCAN+rVV10 potentials and edges of a bulk crystal in our DFT code (7 atoms): 9 s on 16 vCPUs (AMD EPYC).", "HSE06 band edges of a bulk crystal in our DFT code (7 atoms): 9 s on 16 vCPUs (AMD EPYC).", "r²SCAN+rVV10 relaxation of a slab in our DFT code, 5 runs (80 to 185 atoms): 36 to 1,439 s each on 16 vCPUs (AMD EPYC, Intel Xeon).", "r²SCAN+rVV10 single point of a slab in our DFT code, 2 runs (185 atoms): 294 to 316 s each on 60 vCPUs (AMD EPYC, Intel Xeon).", "r²SCAN+rVV10 single point of a slab in our DFT code, 3 runs (80 to 105 atoms): 111 to 239 s each on 16 vCPUs (AMD EPYC, Intel Xeon)."]}